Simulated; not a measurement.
{"series": "Adsorption of tBuOH on bare silicides and aluminides", "what_changes": "the compound", "about": "These values are gathered from the members' own records, and the series may have further members that aren't given here. A pair of members is compared in the methods that have both. The methods disagree on it if two put it in opposite orders, each by more than any stated margin, and it's otherwise too close to tell if one is within that margin. Signs are counted likewise. A percentage is null where the mean size is within the margin. Agreement between methods doesn't show that they're right.", "quantities": [{"quantity": "adsorption energy, in eV", "methods_and_checks": ["Plane-wave PAW DFT, with one adsorbate in a periodic slab's cell. A learned potential proposed the poses, r²SCAN+rVV10 relaxed the best, and the other functionals took its lowest structure, which they relaxed again on metals and left as it was elsewhere, so another form may be lower in them. Each value is for the lowest structure found in which the adsorbate stays whole, counted from the clean slab and the free adsorbate, and is negative for binding. A member that reacted in every start, or in effect in its lowest structure, is missing. Reactions weren't searched for and no barrier was calculated, so a member with no remark on a lower product may be only metastable too. Members can also differ in their cell, as each one's coverage shows, and unlike surfaces in their slab's thickness and in how fully they're ended."], "members": [{"member": "bare C54-TiSi₂(001)", "note": "0.6 per nm²; O bonded to the surface's Ti at 2.15 Å; counted from a metastable form of the clean slab; its class is unchecked against measurements", "r²SCAN+rVV10": -1.28, "rev-vdW-DF2": -1.2}, {"member": "bare CoSi₂(111), ending in a Si–Co–Si trilayer", "note": "0.9 per nm²; O bonded to the surface's Si at 1.88 Å; its class is unchecked against measurements", "r²SCAN+rVV10": -0.95, "rev-vdW-DF2": -0.77, "vdW-DF2": -0.41}, {"member": "bare NiSi(010), in the setting Pnma, whose b is the shortest axis", "note": "0.9 per nm²; O bonded to the surface's Si at 1.83 Å; counted from a metastable form of the clean slab; its class is unchecked against measurements", "r²SCAN+rVV10": -1.33, "rev-vdW-DF2": -1.1, "vdW-DF2": -0.72}], "agreement": {"margin": 0.05, "all methods": {"on_each_member's_sign": {"agree": 3, "disagree": 0}, "on_each_pair's_order": {"agree": 2, "disagree": 0, "too_close_to_tell": 1}}, "rev-vdW-DF2 against r²SCAN+rVV10": {"on_each_member's_sign": {"agree": 3, "disagree": 0}, "on_each_pair's_order": {"agree": 2, "disagree": 0, "too_close_to_tell": 1}, "mean_difference": 0.163, "mean_absolute_difference_as_percent_of_the_mean_size": 13.8, "mean_absolute_difference_in_changes_between_members_as_percent_of_their_mean_size": 39.5}, "vdW-DF2 against r²SCAN+rVV10": {"on_each_member's_sign": {"agree": 2, "disagree": 0}, "on_each_pair's_order": {"agree": 1, "disagree": 0}, "mean_difference": 0.575, "mean_absolute_difference_as_percent_of_the_mean_size": 50.4, "mean_absolute_difference_in_changes_between_members_as_percent_of_their_mean_size": 18.4}}}]}